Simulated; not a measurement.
{"formula": "Ba2La2Ge4O13", "space_group": "C2/c", "property": "effective masses", "method": {"name": "r²SCAN without spin–orbit coupling or phonons, as the bare bands' conductivity masses, averaged over each edge's carriers at 300 K", "program": "The DFT code and BoltzTraP2 26.3.1", "known_error": "We have no test on bands as narrow as its holes', whose masses depend strongly on the functional, and whose real carriers often hop as small polarons, while in our tests the electrons' masses of 12 semiconductors were 8% off HSE06's."}, "notes": ["A carrier's mass is the harmonic mean over directions.", "The distance to the next band is the least at one k-point, among the states within 0.1 eV of the edge.", "Values are capped at 50 mₑ. A heavier mass is only rough, and the interpolation's noise can make it far too light.", "Coordinates of k are in the reciprocal axes of the conventional cell.", "The remaining notes are on the crystal's structure and ground state.", "The gap in r²SCAN is typically 20 to 30% too narrow, by our tests."], "structure": {"cell": {"a": 13.435, "b": 5.482, "c": 18.108, "beta": 105.72}, "sites": [["Ba", "8f", 0.1564, 0.007, 0.3327], ["La", "8f", 0.1189, 0.0124, 0.0882], ["Ge", "8f", 0.0664, 0.4542, 0.6867], ["Ge", "8f", 0.1188, 0.4657, 0.4584], ["O", "4e", 0, 0.6786, 0.25], ["O", "8f", 0.0142, 0.343, 0.9036], ["O", "8f", 0.0706, 0.1681, 0.4621], ["O", "8f", 0.0753, 0.2341, 0.1938], ["O", "8f", 0.166, 0.4097, 0.049], ["O", "8f", 0.1753, 0.2736, 0.7], ["O", "8f", 0.2009, 0.4573, 0.3984]], "relaxed_in": "r²SCAN", "starting_structure": "a guess, made by putting other elements into another crystal's structure, and relaxing or resizing it with learned potentials"}, "values": {"electron_mass_mₑ": 0.47, "electron_masses_by_direction_mₑ": {"at 15° from [101]": 0.46, "at 2° from [10−1]": 0.47, "along b": 0.48}, "electron_density_of_states_mass_mₑ": 0.46, "effective_density_of_conduction_states_at_300_K_per_cm3": 7.8e+18, "conduction_bottom_at": "Γ", "distance_to_the_next_conduction_band_eV": 0.41, "hole_mass_mₑ": 12, "hole_masses_by_direction_mₑ": {"along b": 4.9, "at 5° from a": 23, "at 5° from the normal to the ab plane": "over 50"}, "hole_density_of_states_mass_mₑ": 12, "effective_density_of_valence_states_at_300_K_per_cm3": 1e+21, "valence_top_at": "zone-boundary point k = (0, 0, 0.5)", "distance_to_the_next_valence_band_eV": 0.0}, "ground_state": {"method": "r²SCAN", "program": "dft", "energy_above_hull_meV_per_atom": 0, "magnetic_order": "none"}, "notes_on_the_results": {"notes": ["The valence band comes within 0.02 eV of its top at Γ too.", "Holes, whose edge lies at the zone-boundary point k = (0, 0, 0.5): 4.88 mₑ along b, 22.8 at 5° from a and 110 at 5° from the normal to the ab plane, with a harmonic mean of 11.6. Their band comes within 0.02 eV of that edge at Γ, where the gap counts as direct. Their density-of-states mass, with all bands and valleys, is 11.6 mₑ. Two bands meet at the edge, to within 5 meV."]}, "run_times": {"this_property": ["r²SCAN single point with band energies, 6 runs (42 atoms, 15 k-points): from 22 s (bands at 35 k-points) to 2.9 min (bands at 320 k-points) on 16 vCPUs (AMD EPYC), summing to 7.5 min.", "r²SCAN single point with band energies (42 atoms, 15 k-points, bands at 1 k-point): 17 s on 4 vCPUs (AMD EPYC).", "BoltzTraP2, band interpolation and Boltzmann transport (42 atoms, 16 bands, 327 irreducible k-points): 21 s on 4 vCPUs (AMD EPYC).", "Together these used 2.0 vCPU-hours."]}}